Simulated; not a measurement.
{"formula": "RbLi2TaSe4", "space_group": "Ama2", "property": "Bader charges", "method": {"name": "r²SCAN+rVV10, with Bader's analysis of the density", "program": "our DFT code", "known_error": "In our tests on over 100 crystals, our DFT code's and VASP's mean charges of an element differed by 0.01 e in the median, and by about 0.3 e at most, in perchlorates, where our DFT code's match a calculation with all the electrons."}, "notes": ["Sites are numbered by element in the order of the structure's list, and are given only where an element's atoms differ by 0.05 e or more.", "A Bader charge is not an oxidation state: in a salt it's usually smaller, and in an alloy it also counts how the atoms share the space.", "Our own script averages the atoms' charges, and gives any maximum of the density on a bond between two like atoms of a non-metal or metalloid to those atoms.", "The values leave out spin–orbit coupling.", "The remaining notes are on the crystal's structure and ground state.", "The gap in r²SCAN+rVV10 is typically 20 to 30% too narrow, by our tests."], "structure": {"cell": {"a": 7.812, "b": 19.705, "c": 6.093}, "sites": [["Rb", "4b", 0.25, 0.1827, 0], ["Li", "4a", 0, 0, 0.3081], ["Li", "4b", 0.25, 0.392, 0.2482], ["Ta", "4b", 0.25, 0.3811, 0.7485], ["Se", "4b", 0.25, 0.2878, 0.502], ["Se", "4b", 0.25, 0.4849, 0.5388], ["Se", "8c", 0.0012, 0.3809, 0.9788]], "relaxed_in": "r²SCAN+rVV10", "starting_structure": "a guess, made by putting other elements into another crystal's structure, and relaxing or resizing it with learned potentials"}, "values": {"mean_charges_e": {"Rb": 0.86, "Li": 0.87, "Ta": 1.76, "Se": -1.09}, "charges_of_unlike_sites_e": {"Se1": -1.04, "Se2": -1.14, "Se3": -1.1}, "mean_basin_volumes_Å3": {"Rb": 31.7, "Li": 3.8, "Ta": 16.2, "Se": 44.7}}, "ground_state": {"method": "r²SCAN+rVV10", "program": "our DFT code", "energy_above_hull_meV_per_atom": 21, "magnetic_order": "none"}, "run_times": {"this_property": ["Our DFT code, r²SCAN+rVV10 single point with Bader charges (16 atoms, 96 k-points): 31 s on 16 vCPUs (Intel Xeon)."]}}